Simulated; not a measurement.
{"property": "cleavage", "host": "AlAs", "host_structure": "zinc-blende", "plane": "(1 1 1)", "series": ["The cleavage of zinc-blende AlAs", "The cleavage of zinc-blende crystals on (1 1 1)"], "definition": "The work of separation is the energy to part the crystal at a cut, per unit area, and so is the sum of the two new faces' energies. The rigid one moves the two sides apart with no atom relaxed, and the traction is its slope with the opening. The cut is the one with the lowest relaxed work that was found in the plane's own cell, and the lowest work also counts any wider cell that was searched. Griffith's toughness is the stress intensity at which a sharp mode-I crack on this plane releases the lowest work, by anisotropic elasticity in plane strain. It is given as a range over the directions of the crack's front. It leaves out lattice trapping and plastic flow, so a ductile metal's real toughness is far higher. The z axis is the plane's normal, so a slab's upper face is (1 1 1).", "method": "r²SCAN in VASP 6.6.1 (a patched build), on 12 atoms that are 19.7 Å thick, in a cell of 4.01 × 4.01 Å at 60°, with about 12.5 Å of vacuum once they're apart. The learned potential PET-MAD ranked 3 cuts of the plane's own cell, and searched the lowest for other forms, in 62 relaxations from shakes and bursts of heat. It searched 1 doubled cell and the 2×2 one likewise, for reconstructions and stepped cuts, in 3538 more. r²SCAN then relaxed the starts that are listed, and every value and structure here is DFT's. No atom was added or removed, and a reconstruction of a longer period would be missed. Proposed forms in which a layer peels off were left out, since in a metastable crystal they begin another phase. So were clean faces on which the search's heat or hard shakes had put an atom on another element's site, or sunk one metal below another, which takes diffusion. The slab's middle, with 4 of its atoms, was held as in the crystal. The rest was relaxed on 36 k-points, and the energy is on 81 k-points, with Gaussian smearing of 0.1 eV and, where its faces differ, a dipole correction. A relaxation had that only if the slab has a gap and its two vacuum levels differ by over 1 eV. The closed cell has the same points in the plane, and its cut was opened by lengthening its third vector, with fewer points along that as it opens. All values are from plane waves to 600 eV and the PAW datasets Al and As_d. Stresses were corrected for the basis's Pulay stress. Moments, parallel on each face, were tried on the atoms that lose bonds, in the rigid cut and in any low slab with a gap under 0.6 eV. A magnetic state is given if it's over 4 meV lower, so where moments are just setting in, a traction can be too high by a few per cent of the peak. PBEsol and r²SCAN+rVV10 repeated the key energies, and the traction at r²SCAN's peak, as single points on its structures, strained to their own lattices, but for r²SCAN+rVV10, which is on r²SCAN's. HSE06 repeated the relaxed work on the unstrained structures and 16 k-points, with r²SCAN's change to the finer mesh added. The other functionals had the starting moments of r²SCAN's magnetic states, and tried no others. Bader's charges are from critic2. Neighbours are listed out to 3.00 Å, or to 1.22 times the nearest one's distance if that is more, and gaps are those on the k-mesh. There is no spin–orbit coupling, zero-point motion or temperature.", "known_errors": "On the cases calculated so far, the main method missed its check against published measurements, most of them taken from abstracts or at second hand: Griffith's toughness was off by 31% (0.18 MPa√m) at the median of 37 measured planes of brittle crystals, and too low in 25, and the order was right in 92% of the pairs whose measurements differ by over 30%. The plane of lowest toughness was one that is seen to cleave most readily in 36 of 47 crystals. In a sample of planes, a finer k-mesh or a thicker slab moved the work by under 1%, but by 3% where a face reconstructs deeply. Single points in a second code, our DFT code, on the same structures gave most works within 2%, and all within about 4%. With dispersion a slab still attracts its images: twice the vacuum raised such functionals' works by up to 0.013 J/m², which is 3% of a layered crystal's. A harder search of the wider cells was then added wherever a wider form competes, except in metallic elements, but such a plane may have a still lower one. The traction is that of the cut of the lowest rigid work, and on the learned potential another cut's peak is over 10% lower in 4% of planes.", "doubts": ["Some of these results are doubtful; see the notes after them."], "rigid_work_of_separation_J_per_m2": {"r2SCAN": 3.14, "PBEsol": 3.07, "r2SCAN+rVV10": 3.38}, "relaxed_work_of_separation_J_per_m2": {"r2SCAN": 3.05, "PBEsol": 2.72, "r2SCAN+rVV10": 3.27, "HSE06": 3.06}, "relaxed_work_of_separation_in_a_wider_cell_J_per_m2": {"r2SCAN": 2.04, "PBEsol": 1.839, "r2SCAN+rVV10": 2.28, "HSE06": 1.969}, "agreement_on_the_lowest_work": "The methods span 0.441 J/m², or 22% of their mean size.", "peak_traction_GPa": {"r2SCAN": 18.6, "PBEsol": 17.6, "r2SCAN+rVV10": 19.1}, "agreement_on_the_traction": "The methods span 1.5 GPa, or 8% of their mean size.", "opening_at_the_peak_r2SCAN_ang": 0.65, "Griffith_toughness_r2SCAN_MPa_sqrt_m": [0.5, 0.51], "stiffness_along_the_normal_r2SCAN_GPa": 154, "cut": {"bonds_broken_in_the_cell": "1 Al–As of 2.46 Å", "outermost_atoms": "1 Al on the upper face and 1 As on the lower", "gap_between_its_atomic_planes_ang": 2.46, "bonds_broken_per_nm2": 7.2, "rigid_work_per_broken_bond_r2SCAN_eV": 2.74}, "perfect_crystal_r2SCAN": {"space_group": "F-43m (216)", "conventional_cell_to_which_the_indices_refer": {"a_ang": 5.675}, "gap_eV": 1.81, "atoms": [{"element": "As", "neighbours_ang": "4 Al at 2.457", "bader_charge_e": -2.02}, {"element": "Al", "neighbours_ang": "4 As at 2.457", "bader_charge_e": 2.02}]}, "rigid_opening_r2SCAN": {"columns": ["opening_ang", "energy_J_per_m2", "traction_GPa", "gap_eV", "largest_moment_muB"], "rows": ["0 | 0.0 | 0.01 | 1.89 | –", "0.15 | 0.081 | 9.77 | 1.86 | –", "0.3 | 0.271 | 15.1 | 1.74 | –", "0.45 | 0.519 | 17.6 | 1.58 | –", "0.6 | 0.791 | 18.5 | 1.4 | –", "0.65 | 0.884 | 18.6 | 1.33 | –", "0.8 | 1.16 | 18.2 | 1.13 | –", "1.05 | 1.595 | 16.6 | 0.8 | –", "1.4 | 2.121 | 13.5 | 0.38 | –", "1.9 | 2.613 | 6.92 | 0.0 | 0.26", "2.6 | 2.944 | 2.83 | 0.0 | 0.31", "3.6 | 3.096 | 0.56 | 0.0 | 0.32", "apart | 3.142 | – | 0.0 | 0.34"]}, "starts_on_the_coarser_mesh_r2SCAN": [{"start": "the rigid cut", "work_J_per_m2": 3.46}, {"start": "the potential's lowest", "work_J_per_m2": 3.24}, {"start": "a trial of moments", "work_J_per_m2": 3.11}, {"start": "a trial of moments", "work_J_per_m2": 3.05, "ended": "as the one given"}, {"start": "a shake of the best", "work_J_per_m2": 3.05}, {"start": "the potential's lowest", "cells": 4, "cut": "another, which is stepped", "work_J_per_m2": 2.08}, {"start": "the potential's lowest", "cells": 4, "cut": "another, which is stepped", "work_J_per_m2": 2.44}, {"start": "the potential's lowest", "cells": 4, "work_J_per_m2": 2.8}, {"start": "a trial of moments", "cells": 4, "work_J_per_m2": 2.74}, {"start": "a shake of the best", "cells": 4, "cut": "another, which is stepped", "work_J_per_m2": 2.08}, {"start": "the potential's lowest", "cells": 4, "cut": "another, which is stepped", "work_J_per_m2": 2.04, "ended": "as the one given"}, {"start": "a shake of the best", "cells": 4, "cut": "another, which is stepped", "work_J_per_m2": 2.04}], "relaxed_slab_r2SCAN": {"slab_gap_eV": 0.0, "work_function_eV": {"upper_face": 3.9, "lower_face": 5.36}, "moment_muB_per_cell": 1.15, "outermost_atoms_of_the_upper_face": [{"element": "As", "depth_ang": 0.0, "moved_outwards_ang": 0.21, "moved_sideways_ang": 0.0, "neighbours_ang": "3 Al at 2.421, 1 Al at 2.637", "bader_charge_e": -2.06, "moment_muB": 0.03}, {"element": "Al", "depth_ang": 0.7, "moved_outwards_ang": -1.31, "moved_sideways_ang": 0.0, "neighbours_ang": "3 As at 2.421", "bader_charge_e": 1.66, "moment_muB": 0.07}], "outermost_atoms_of_the_lower_face": [{"element": "As", "depth_ang": 0.0, "moved_outwards_ang": -0.08, "moved_sideways_ang": 0.0, "neighbours_ang": "3 Al at 2.420", "bader_charge_e": -1.6, "moment_muB": 0.32}, {"element": "Al", "depth_ang": 0.7, "moved_outwards_ang": 0.04, "moved_sideways_ang": 0.0, "neighbours_ang": "3 As at 2.420, 1 As at 2.504", "bader_charge_e": 2.02, "moment_muB": -0.01}], "structure": {"cell_ang": [[4.013, 0.0, 0.0], [2.006, 3.475, 0.0], [0.0, 0.0, 29.7]], "atoms_ang": ["As 2.005 1.161 6.326", "Al 4.012 2.319 7.025", "As 4.012 2.319 9.529", "Al 6.018 3.478 10.329", "As 6.018 3.478 12.803", "Al 8.025 4.636 13.622", "As 8.025 4.636 16.080", "Al 10.031 5.795 16.899", "As 10.031 5.795 19.372", "Al 12.038 6.953 20.211", "As 12.038 6.953 22.847", "Al 14.044 8.111 22.145"]}}, "slab_in_the_wider_cell_r2SCAN": {"cell": "8.03 × 8.03 Å at 60°", "sort": "a stepped cut, which shares the atoms otherwise between the sides", "slab_gap_eV": 0.48, "ionisation_energy_of_the_highest_filled_level_which_may_be_a_surface_state_eV": {"upper_face": 4.87, "lower_face": 4.7}, "outermost_atoms_of_the_upper_face": [{"element": "As", "depth_ang": 0.0, "neighbours_ang": "2 Al at 2.388, 1 Al at 2.463", "bader_charge_e": -1.84}, {"element": "As", "depth_ang": 0.06, "neighbours_ang": "4 Al at 2.495", "bader_charge_e": -2.02}, {"element": "Al", "depth_ang": 0.13, "neighbours_ang": "2 As at 2.388, 1 As at 2.494", "bader_charge_e": 1.89}, {"element": "Al", "depth_ang": 2.45, "neighbours_ang": "1 As at 2.452, 1 As at 2.463, 2 As at 2.493", "bader_charge_e": 2.0}, {"element": "Al", "depth_ang": 2.46, "neighbours_ang": "1 As at 2.453, 1 As at 2.463, 2 As at 2.493", "bader_charge_e": 2.0}], "outermost_atoms_of_the_lower_face": [{"element": "Al", "depth_ang": 0.0, "neighbours_ang": "3 As at 2.410", "bader_charge_e": 1.75}, {"element": "As", "depth_ang": 0.74, "neighbours_ang": "3 Al at 2.428", "bader_charge_e": -1.84}, {"element": "As", "depth_ang": 0.95, "neighbours_ang": "1 Al at 2.410, 1 Al at 2.483, 2 Al at 2.525", "bader_charge_e": -1.95}, {"element": "Al", "depth_ang": 1.51, "neighbours_ang": "3 As at 2.483, 1 As at 2.545", "bader_charge_e": 1.99}, {"element": "Al", "depth_ang": 1.85, "neighbours_ang": "2 As at 2.432, 2 As at 2.525", "bader_charge_e": 1.98}], "structure": {"cell_ang": [[8.026, 0.0, 0.0], [4.013, 6.951, 0.0], [0.0, 0.0, 32.2]], "atoms_ang": ["Al 0.001 -0.001 7.762", "Al 6.161 5.710 9.617", "Al 8.026 2.478 9.616", "Al 9.892 5.710 9.616", "As 1.918 1.106 8.714", "As 4.014 4.735 8.714", "As 6.109 1.106 8.713", "As 8.027 4.633 8.498", "Al 4.014 2.316 9.271", "Al 8.026 6.969 12.797", "Al 10.049 3.465 12.799", "Al 12.039 6.950 12.812", "As 4.013 2.316 11.816", "As 6.022 5.790 12.047", "As 8.026 2.319 12.047", "As 10.030 5.790 12.047", "Al 6.003 3.465 12.797", "Al 10.032 8.109 16.080", "Al 12.039 4.633 16.080", "Al 14.045 8.109 16.080", "As 6.019 3.475 15.261", "As 8.026 6.950 15.261", "As 10.032 3.475 15.261", "As 12.039 6.950 15.261", "Al 8.026 4.633 16.080", "Al 12.037 9.263 19.355", "Al 14.043 5.793 19.339", "Al 16.053 9.266 19.356", "As 8.026 4.633 18.537", "As 10.032 8.109 18.537", "As 12.039 4.633 18.537", "As 14.045 8.109 18.537", "Al 10.034 5.795 19.355", "Al 14.044 10.426 22.603", "Al 16.006 6.925 22.703", "Al 18.057 10.478 22.703", "As 10.030 5.814 21.823", "As 12.019 9.257 21.823", "As 14.045 5.792 21.763", "As 16.070 9.256 21.824", "Al 12.082 6.925 22.700", "Al 16.203 9.179 25.030", "Al 19.911 9.180 25.031", "Al 22.070 12.919 25.031", "As 12.257 6.824 25.155", "As 14.044 10.426 25.102", "As 15.831 6.824 25.158", "As 18.057 10.679 25.158"]}}, "notes_on_the_results": {"doubts": ["The narrow slab relaxed without the dipole correction, though its faces' levels differ by 1.5 eV. With it its ions would move a little, and those levels with them.", "The cut's two faces differ, and charge or a field can pass between them through so thin a slab. The work may then depend on its thickness. The rigid cut has no gap, as is usual for a polar cut, whose work may be much lower with a stepped cut in a larger cell than was searched."]}, "run_times": ["r²SCAN relaxation of the crystal, in VASP (2 atoms): 198 s on 16 vCPUs (AMD EPYC).", "a search of cuts and their faces on the learned potential PET-MAD (12 atoms): 101 s on 16 vCPUs (AMD EPYC).", "r²SCAN relaxation of a slab, in VASP, 4 runs (12 atoms): 246 to 597 s each on 16 vCPUs (AMD EPYC).", "r²SCAN trial of moments, in VASP (12 atoms): 323 s on 16 vCPUs (AMD EPYC).", "r²SCAN relaxation of a slab, from a shake, in VASP (12 atoms): 926 s on 16 vCPUs (AMD EPYC).", "r²SCAN single point of the closed cell, in VASP, 2 runs (12 atoms): 38 to 102 s each on 16 vCPUs (AMD EPYC, Intel Xeon).", "r²SCAN single point of a slab, in VASP, 3 runs (12 atoms): 155 to 687 s each on 16 vCPUs (AMD EPYC, Intel Xeon).", "r²SCAN single point of a partly opened cut, in VASP, 11 runs (12 atoms): 129 to 564 s each on 16 vCPUs (AMD EPYC, Intel Xeon).", "PBEsol relaxation of the crystal, in VASP (2 atoms): 16 s on 16 vCPUs (AMD EPYC).", "PBEsol single point of the closed cell, in VASP (12 atoms): 40 s on 16 vCPUs (AMD EPYC).", "PBEsol single point of a slab, in VASP, 3 runs (12 atoms): 188 to 247 s each on 16 vCPUs (AMD EPYC).", "PBEsol single point of a partly opened cut, in VASP (12 atoms): 57 s on 16 vCPUs (AMD EPYC).", "r²SCAN+rVV10 single point of the closed cell, in VASP (12 atoms): 148 s on 16 vCPUs (AMD EPYC).", "r²SCAN+rVV10 single point of a slab, in VASP, 3 runs (12 atoms): 382 to 1,103 s each on 16 vCPUs (AMD EPYC).", "r²SCAN+rVV10 single point of a partly opened cut, in VASP (12 atoms): 221 s on 16 vCPUs (AMD EPYC).", "HSE06 single point of the closed cell, in VASP (12 atoms): 328 s on 32 vCPUs (AMD EPYC).", "HSE06 single point of a slab, in VASP, 3 runs (12 to 48 atoms): 1,640 to 18,010 s each on 32 vCPUs (AMD EPYC).", "a search of faces in a wider cell on the learned potential PET-MAD, 8 runs (24 to 48 atoms): 835 to 6,468 s each on 16 vCPUs (AMD EPYC, Intel Xeon).", "r²SCAN relaxation of a slab, in VASP, 6 runs (48 atoms): 1,056 to 7,533 s each on 32 vCPUs (AMD EPYC).", "r²SCAN trial of moments, in VASP, 3 runs (48 atoms): 1,398 to 5,148 s each on 32 vCPUs (AMD EPYC, Intel Xeon).", "r²SCAN relaxation of a slab, from a shake, in VASP, 2 runs (48 atoms): 1,765 to 2,453 s each on 32 vCPUs (AMD EPYC).", "r²SCAN single point of a slab, in VASP, 4 runs (48 atoms): 365 to 2,141 s each on 32 vCPUs (AMD EPYC).", "PBEsol single point of a slab, in VASP, 2 runs (48 atoms): 708 to 1,259 s each on 32 vCPUs (AMD EPYC).", "r²SCAN+rVV10 single point of a slab, in VASP, 2 runs (48 atoms): 1,521 to 2,320 s each on 32 vCPUs (AMD EPYC, Intel Xeon).", "r²SCAN phonons and stiffness of the unstrained crystal, in VASP (32 atoms): 2,181 s on 32 vCPUs (AMD EPYC)."]}